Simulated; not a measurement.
{"formula": "Ba2(BO3)Cl", "space_group": "P-3m1", "property": "band gap", "method": {"name": "HSE06, without phonons or spin–orbit coupling, but for the values that name the coupling", "program": "dft", "known_error": "In our tests on crystals other than halides to which it gave 4 to 6 eV, HSE06 missed 14 measured band gaps by 0.4 eV on average, nearly always too narrow, and 28 edges of absorption by as much, either way."}, "structure": {"cell": {"a": 5.496, "c": 10.723}, "sites": [["Ba", "2d", "1/3", "2/3", 0.0764], ["Ba", "2d", "1/3", "2/3", 0.6907], ["B", "2c", 0, 0, 0.1374], ["O", "6i", 0.1455, 0.8545, 0.8629], ["Cl", "2d", "1/3", "2/3", 0.3854]], "relaxed_in": "r²SCAN", "starting_structure": "a guess, made by putting other elements into another crystal's structure, and relaxing or resizing it with learned potentials"}, "values": {"band_gap_eV": 4.83, "gap_type": "direct", "valence_top_at": "Γ", "conduction_bottom_at": "Γ", "least_direct_gap_eV": 4.83, "band_gap_with_spin_orbit_eV": 4.83}, "ground_state": {"method": "r²SCAN", "program": "dft", "energy_above_hull_meV_per_atom": 0, "band_gap_eV": 3.88, "magnetic_order": "none"}, "notes_on_the_results": {"notes": ["Spin–orbit coupling doesn't change the gap in r²SCAN on this structure, and so is taken not to change HSE06's."]}, "run_times": {"this_property": ["HSE06 single point with band energies (14 atoms, 36 k-points, bands at 2 k-points): 20 s on 16 vCPUs (AMD EPYC).", "r²SCAN+SOC single point with band energies (14 atoms, 75 k-points, with a search for the band edges over many further k-points): 8 s on 16 vCPUs (AMD EPYC).", "Together these used 7.5 vCPU-minutes.", "Of these, the runs added for a study of the band edges with spin–orbit coupling (methods run: r²SCAN+SOC) used 2.1 vCPU-minutes.", "A calculation may also rest on runs that weren't added for it."]}}